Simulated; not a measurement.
{"material": "Pmn2₁ Cu₂MgSiSe₄(110) on P6₃mc AlN(10-10)", "family": "junctions of semiconductors and insulators", "design": {"substrate": "AlN", "film": "Cu2MgSiSe4", "fit": 1}, "method": "One abrupt interface between two stoichiometric slabs in vacuum, at 0 K, with the film strained to the substrate. Indices are on the axes of each space group's standard setting. Each crystal was relaxed beforehand in r²SCAN+rVV10 in VASP. The learned potential PET-MAD ranked its faces and endings, and with D3 chose the arrangement, and but for magnetic metals and some other magnets set the film's thinning and inner displacements and each slab's far face, which DFT holds as they are. r²SCAN+rVV10 in our DFT code (PAW, 480 eV, dipole correction) relaxed up to 6 Å on each side of the interface, and the same atoms of each slab alone, for up to three pairs of endings. The values are those of the pair with the highest work of separation less the cost of its two cuts, which is the potential's less what the bare slabs gain in DFT. Band edges are those of the unstrained bulk crystals in HSE06, plus any spin–orbit shift from r²SCAN in VASP, lined up by the atoms' potentials in each slab's middle, and followed to the interface along any field there.", "check_against_measurements": {"summary": "The valence offsets were compared with published measurements on 103 pairs, whatever face was measured, and the conduction offsets on 40, many of them derived from measured gaps. They were 0.91 and 0.93 eV off (root mean square). Half of the valence offsets were within 0.38 eV, but 19 missed by over 1 eV, and the worst by 3.9 eV. Sorted afterwards, those with a face that is said to be made neutral by a partly filled plane, or with a warning of a field, did no better than predicting no change, and those with a gap of over 6 eV were about 1.2 eV off. The work and the dipole are unchecked. About a fifth of the library was added after this comparison: most of its magnets, ordered alloys and semimetals, every crystal of over 24 atoms, and those with Pr, Nd or a noble gas.", "properties": {"valence offset": {"bar": "missed, with a mean error in a change of 0.92 eV, against a bar of 0.35 and 1.76 for predicting no change", "least_change_taken_as_resolved": "0.95 eV"}, "conduction offset": {"bar": "missed, with a mean error in a change of 0.70 eV, against a bar of 0.35 and 1.42 for predicting no change", "least_change_taken_as_resolved": "0.95 eV"}}}, "warnings": ["Nothing tests how far the two crystals would react in time, or whether this interface could be grown. Other faces, endings or oxygen contents can give very different values."], "caution": "Some of these results are doubtful; see the notes after them.", "substrate": {"formula": "AlN", "space_group": "P6_3mc", "lattice_lengths_A": [3.102, 3.102, 4.972], "face": "(10-10)", "cells_in_the_ending": 1, "outer_planes_before_relaxing": "AlN, AlN at 0.9 Å, AlN at 2.7 Å", "on_the_relaxed_bare_face": "each element's outermost atom lies at a depth of 0.0 Å for N and 0.2 Å for Al", "hse06_gap_eV": 5.64, "r2scan_rvv10_gap_without_spin_orbit_coupling_eV": 4.88, "spin_orbit_coupling_included": false, "bare_ionisation_energy_eV": 6.85, "bare_electron_affinity_eV": 1.21}, "film": {"formula": "Cu2MgSiSe4", "space_group": "Pmn2_1", "lattice_lengths_A": [7.916, 6.763, 6.495], "face": "(110)", "cells_in_the_ending": 1, "outer_planes_before_relaxing": "MgSe, CuSe at 0.4 Å, CuSe at 1.3 Å, SiSe at 1.8 Å", "on_the_relaxed_bare_face": "each element's outermost atom lies at a depth of 0.0 Å for Se, 1.1 Å for Mg, 1.2 Å for Cu and 1.8 Å for Si", "note": "The lattice lengths are the unstrained crystal's, and the bare levels the strained film's.", "hse06_gap_eV": 2.12, "r2scan_rvv10_gap_without_spin_orbit_coupling_eV": 1.35, "spin_orbit_coupling_included": true, "bare_ionisation_energy_eV": 5.59, "bare_electron_affinity_eV": 3.47}, "fit": "1 cell of Cu₂MgSiSe₄(110) on 4 of AlN(10-10), with [001] along [1-210], in 61.7 Å² and 192 atoms; the film is strained by −4.5% and −4.5% in the plane and +4.8% along its normal", "values": {"valence_offset_eV": 2.19, "conduction_offset_eV": -1.34, "work_of_separation_J_per_m2": 1.02, "shortest_distance_across_A": 1.97, "interface_dipole_eV": 0.92, "alignment": "straddling (type I), with the lower conduction edge in Cu₂MgSiSe₄ and the higher valence edge in Cu₂MgSiSe₄"}, "standard_errors": {}, "definitions": {"valence_offset_eV": "The film's valence edge less the substrate's.", "conduction_offset_eV": "The film's conduction edge less the substrate's.", "work_of_separation_J_per_m2": "The energy to part the interface into two relaxed slabs, with the film still strained.", "shortest_distance_across_A": "The shortest distance between an atom of the substrate and one of the film.", "interface_dipole_eV": "How far joining raises the film's levels against the substrate's, from where a common vacuum level puts them."}, "search": ["the learned potential PET-MAD, with D3's dispersion, relaxed 32 placings, and has a work of separation of 1.06 J/m² for this one", "AlN ends, before relaxing and in one cell of its face, in AlN, AlN at 0.9 Å, AlN at 2.7 Å", "Cu₂MgSiSe₄ ends, before relaxing and in one cell of its face, in MgSe, CuSe at 0.4 Å, CuSe at 1.3 Å, SiSe at 1.8 Å"], "other_endings": [], "bonding": "shortest distance across 1.97 Å (Cu–N, the film's atom first); contacts within 1.17 times their covalent radii and 0.7 Å of both atoms' shortest: Cu–N 3.2 per nm² at 1.97–2.00 Å, Mg–N 1.6 per nm² at 2.08 Å, Cu–Al 3.2 per nm² at 2.50–2.52 Å, Se–Al 3.2 per nm² at 2.55–2.58 Å", "structure": {"cell_A": [[6.203, 0.0, 0.0], [0.0, 9.944, 0.0], [0.0, 0.0, 60.48]], "symbols": "Al N Al N Al N Al N Al N Al N Al N Al N Al N Al N Al N Al N Al N Al N Al N Al N Al N Al N Al N Al N Al N Al N Al N Al N Al N Al N Al N Al N Al N Al N Al N Al N Al N Al N Al N Al N Al N Al N Al N Al N Al N Al N Al N Al N Al N Al N Al N Al N Al N Al N Al N Al N Al N Al N Al N Al N Mg Se Cu Se Cu Se Si Se Se Si Se Cu Se Cu Se Mg Mg Se Cu Se Cu Se Si Se Se Si Se Cu Se Cu Se Mg Mg Se Cu Se Cu Se Si Se Se Si Se Cu Se Cu Se Mg Mg Se Cu Se Cu Se Si Se Se Si Se Cu Se Cu Se Mg Mg Se Cu Se Cu Se Si Se Se Si Se Cu Se Cu Se Mg", "substrate_atoms": 112, "positions_from_the_learned_potential_A": [[3.1, 4.84, 8.05], [3.1, 3.09, 7.85], [1.55, 2.5, 8.62], [1.55, 0.6, 8.68], [1.55, 4.95, 10.53], [1.55, 3.06, 10.49], [6.2, 2.49, 11.37], [6.2, 0.59, 11.38], [3.1, 4.96, 13.17], [3.1, 3.07, 13.17], [1.55, 2.48, 14.07], [1.55, 0.58, 14.07], [1.55, 4.96, 15.86], [1.55, 3.07, 15.86], [0.0, 2.48, 16.75], [0.0, 0.58, 16.75], [3.1, 4.96, 18.54], [3.1, 3.07, 18.54], [1.55, 2.48, 19.44], [1.55, 0.58, 19.44], [1.55, 4.96, 21.22], [1.56, 3.07, 21.24], [6.2, 2.45, 22.07], [0.01, 0.57, 22.12], [3.1, 4.97, 23.91], [3.13, 3.09, 23.95], [1.56, 2.38, 24.54], [1.53, 0.6, 24.84], [3.1, 9.81, 8.05], [3.1, 8.06, 7.85], [1.55, 7.48, 8.62], [1.55, 5.58, 8.68], [1.55, 9.92, 10.53], [1.55, 8.04, 10.49], [6.2, 7.46, 11.37], [6.2, 5.56, 11.38], [3.1, 9.94, 13.17], [3.1, 8.04, 13.17], [1.55, 7.45, 14.07], [1.55, 5.55, 14.07], [1.55, 9.94, 15.86], [1.55, 8.04, 15.86], [0.0, 7.45, 16.75], [0.0, 5.55, 16.75], [3.1, 9.94, 18.54], [3.1, 8.04, 18.54], [1.55, 7.45, 19.44], [1.55, 5.55, 19.44], [1.55, 9.94, 21.22], [1.55, 8.04, 21.23], [0.02, 7.45, 22.1], [6.2, 5.57, 22.11], [3.1, 0.02, 23.99], [3.06, 8.06, 23.93], [1.56, 7.33, 24.75], [1.53, 5.47, 24.77], [6.2, 4.84, 8.05], [6.2, 3.09, 7.85], [4.65, 2.5, 8.62], [4.65, 0.6, 8.68], [4.65, 4.95, 10.53], [4.65, 3.06, 10.49], [3.1, 2.49, 11.37], [3.1, 0.59, 11.38], [6.2, 4.96, 13.17], [6.2, 3.07, 13.17], [4.65, 2.48, 14.07], [4.65, 0.58, 14.07], [4.65, 4.96, 15.86], [4.65, 3.07, 15.86], [3.1, 2.48, 16.75], [3.1, 0.58, 16.75], [6.2, 4.96, 18.54], [6.2, 3.07, 18.54], [4.65, 2.48, 19.44], [4.65, 0.58, 19.44], [4.65, 4.97, 21.22], [4.65, 3.07, 21.23], [3.12, 2.46, 22.1], [3.08, 0.58, 22.14], [6.19, 4.97, 23.88], [0.0, 3.08, 23.87], [4.69, 2.38, 24.75], [4.65, 0.59, 24.73], [6.2, 9.81, 8.05], [6.2, 8.06, 7.85], [4.65, 7.48, 8.62], [4.65, 5.58, 8.68], [4.65, 9.92, 10.53], [4.65, 8.04, 10.49], [3.1, 7.46, 11.37], [3.1, 5.56, 11.38], [6.2, 9.94, 13.17], [6.2, 8.04, 13.17], [4.65, 7.45, 14.07], [4.65, 5.55, 14.07], [4.65, 9.94, 15.86], [4.65, 8.04, 15.86], [3.1, 7.45, 16.75], [3.1, 5.55, 16.75], [6.2, 9.94, 18.54], [6.2, 8.04, 18.54], [4.65, 7.45, 19.44], [4.65, 5.55, 19.44], [4.65, 0.0, 21.24], [4.65, 8.04, 21.25], [3.09, 7.45, 22.1], [3.1, 5.55, 22.12], [6.19, 0.02, 23.97], [0.05, 8.06, 23.96], [4.65, 7.47, 24.58], [4.66, 5.67, 24.69], [3.94, 8.37, 51.53], [1.79, 9.02, 52.63], [1.24, 7.11, 51.43], [5.27, 6.27, 51.85], [3.88, 2.45, 50.45], [1.86, 2.49, 51.49], [1.23, 0.42, 50.87], [5.17, 0.44, 50.68], [2.3, 5.83, 49.81], [4.58, 5.82, 49.75], [5.39, 3.76, 49.32], [1.64, 3.54, 49.38], [2.04, 9.76, 48.75], [4.39, 9.39, 48.65], [5.16, 7.24, 48.05], [1.5, 7.38, 47.97], [4.55, 3.03, 47.1], [2.02, 3.12, 47.03], [1.31, 0.91, 46.67], [5.19, 0.62, 46.58], [4.4, 6.43, 45.93], [2.06, 6.51, 45.62], [1.35, 4.4, 45.26], [5.29, 4.4, 45.12], [2.19, 0.05, 44.64], [4.44, 0.03, 44.49], [5.16, 7.86, 44.13], [1.29, 7.95, 43.83], [2.09, 3.81, 43.18], [4.41, 3.53, 43.08], [5.12, 1.32, 42.73], [1.45, 1.4, 42.65], [4.55, 7.23, 41.71], [2.02, 7.32, 41.64], [1.31, 5.11, 41.29], [5.19, 4.81, 41.19], [4.4, 0.68, 40.55], [2.06, 0.77, 40.23], [1.35, 8.6, 39.87], [5.29, 8.59, 39.73], [2.19, 4.24, 39.25], [4.44, 4.23, 39.11], [5.16, 2.11, 38.75], [1.29, 2.2, 38.44], [2.09, 8.01, 37.79], [4.41, 7.72, 37.7], [5.12, 5.51, 37.34], [1.45, 5.59, 37.26], [4.55, 1.48, 36.32], [2.02, 1.57, 36.25], [1.31, 9.3, 35.9], [5.19, 9.01, 35.8], [4.4, 4.87, 35.16], [2.06, 4.96, 34.84], [1.35, 2.85, 34.48], [5.29, 2.84, 34.34], [2.19, 8.44, 33.87], [4.44, 8.42, 33.72], [5.16, 6.31, 33.36], [1.29, 6.4, 33.05], [2.09, 2.26, 32.4], [4.41, 1.97, 32.31], [5.08, 9.67, 31.94], [1.38, 9.84, 31.99], [4.6, 5.77, 30.88], [2.04, 5.77, 30.83], [1.32, 3.51, 30.35], [5.16, 3.3, 30.5], [4.45, 8.95, 29.73], [2.1, 9.43, 29.65], [1.45, 7.35, 29.27], [5.45, 6.96, 28.77], [2.18, 2.72, 28.24], [4.46, 2.4, 28.52], [5.28, 0.43, 27.99], [1.21, 1.06, 26.72], [2.45, 7.12, 27.2], [4.56, 6.0, 26.64], [5.23, 3.7, 26.85], [1.47, 4.81, 26.74]], "relaxed_positions_A": [[3.1, 4.84, 8.05], [3.1, 3.09, 7.85], [1.55, 2.5, 8.62], [1.55, 0.6, 8.68], [1.55, 4.95, 10.53], [1.55, 3.06, 10.49], [6.2, 2.49, 11.37], [6.2, 0.59, 11.38], [3.1, 4.96, 13.17], [3.1, 3.07, 13.17], [1.55, 2.48, 14.07], [1.55, 0.58, 14.07], [1.55, 4.96, 15.86], [1.55, 3.07, 15.86], [0.0, 2.48, 16.75], [0.0, 0.58, 16.75], [3.1, 4.96, 18.54], [3.1, 3.07, 18.54], [1.55, 2.48, 19.44], [1.55, 0.58, 19.44], [1.55, 4.96, 21.23], [1.56, 3.06, 21.23], [6.2, 2.45, 22.09], [0.01, 0.56, 22.13], [3.1, 4.97, 23.93], [3.14, 3.09, 23.94], [1.55, 2.41, 24.59], [1.53, 0.62, 24.84], [3.1, 9.81, 8.05], [3.1, 8.06, 7.85], [1.55, 7.48, 8.62], [1.55, 5.58, 8.68], [1.55, 9.92, 10.53], [1.55, 8.04, 10.49], [6.2, 7.46, 11.37], [6.2, 5.56, 11.38], [3.1, 9.94, 13.17], [3.1, 8.04, 13.17], [1.55, 7.45, 14.07], [1.55, 5.55, 14.07], [1.55, 9.94, 15.86], [1.55, 8.04, 15.86], [0.0, 7.45, 16.75], [0.0, 5.55, 16.75], [3.1, 9.94, 18.54], [3.1, 8.04, 18.54], [1.55, 7.45, 19.44], [1.55, 5.55, 19.44], [1.55, 9.94, 21.23], [1.55, 8.04, 21.23], [0.01, 7.45, 22.12], [6.21, 5.56, 22.11], [3.09, 0.02, 24.0], [3.05, 8.06, 23.93], [1.56, 7.33, 24.79], [1.53, 5.47, 24.79], [6.2, 4.84, 8.05], [6.2, 3.09, 7.85], [4.65, 2.5, 8.62], [4.65, 0.6, 8.68], [4.65, 4.95, 10.53], [4.65, 3.06, 10.49], [3.1, 2.49, 11.37], [3.1, 0.59, 11.38], [6.2, 4.96, 13.17], [6.2, 3.07, 13.17], [4.65, 2.48, 14.07], [4.65, 0.58, 14.07], [4.65, 4.96, 15.86], [4.65, 3.07, 15.86], [3.1, 2.48, 16.75], [3.1, 0.58, 16.75], [6.2, 4.96, 18.54], [6.2, 3.07, 18.54], [4.65, 2.48, 19.44], [4.65, 0.58, 19.44], [4.65, 4.97, 21.23], [4.65, 3.07, 21.23], [3.12, 2.46, 22.11], [3.08, 0.58, 22.14], [6.19, 4.97, 23.9], [-0.0, 3.08, 23.87], [4.69, 2.39, 24.76], [4.65, 0.59, 24.72], [6.2, 9.81, 8.05], [6.2, 8.06, 7.85], [4.65, 7.48, 8.62], [4.65, 5.58, 8.68], [4.65, 9.92, 10.53], [4.65, 8.04, 10.49], [3.1, 7.46, 11.37], [3.1, 5.56, 11.38], [6.2, 9.94, 13.17], [6.2, 8.04, 13.17], [4.65, 7.45, 14.07], [4.65, 5.55, 14.07], [4.65, 9.94, 15.86], [4.65, 8.04, 15.86], [3.1, 7.45, 16.75], [3.1, 5.55, 16.75], [6.2, 9.94, 18.54], [6.2, 8.04, 18.54], [4.65, 7.45, 19.44], [4.65, 5.55, 19.44], [4.65, -0.0, 21.25], [4.65, 8.04, 21.25], [3.09, 7.45, 22.12], [3.1, 5.55, 22.12], [6.19, 0.02, 23.99], [0.06, 8.06, 23.96], [4.65, 7.48, 24.62], [4.65, 5.68, 24.67], [3.96, 8.37, 51.56], [1.81, 9.02, 52.67], [1.25, 7.11, 51.46], [5.28, 6.27, 51.89], [3.9, 2.45, 50.49], [1.87, 2.49, 51.53], [1.25, 0.42, 50.91], [5.18, 0.44, 50.72], [2.31, 5.83, 49.85], [4.59, 5.82, 49.79], [5.41, 3.76, 49.36], [1.66, 3.53, 49.42], [2.05, 9.76, 48.79], [4.4, 9.39, 48.69], [5.17, 7.23, 48.09], [1.51, 7.38, 48.01], [4.57, 3.03, 47.14], [2.03, 3.12, 47.07], [1.33, 0.91, 46.71], [5.2, 0.62, 46.61], [4.41, 6.42, 45.97], [2.08, 6.51, 45.65], [1.36, 4.4, 45.3], [5.31, 4.39, 45.16], [2.2, 0.04, 44.68], [4.46, 0.03, 44.53], [5.17, 7.86, 44.17], [1.31, 7.95, 43.87], [2.1, 3.81, 43.21], [4.43, 3.53, 43.12], [5.13, 1.32, 42.77], [1.46, 1.4, 42.69], [4.57, 7.23, 41.75], [2.03, 7.32, 41.68], [1.33, 5.11, 41.33], [5.2, 4.81, 41.23], [4.41, 0.68, 40.59], [2.08, 0.76, 40.27], [1.36, 8.59, 39.91], [5.31, 8.59, 39.77], [2.2, 4.24, 39.29], [4.46, 4.22, 39.14], [5.17, 2.11, 38.78], [1.31, 2.2, 38.48], [2.1, 8.0, 37.83], [4.43, 7.72, 37.74], [5.13, 5.51, 37.38], [1.46, 5.59, 37.3], [4.57, 1.48, 36.36], [2.03, 1.57, 36.29], [1.33, 9.3, 35.94], [5.2, 9.01, 35.84], [4.41, 4.87, 35.2], [2.08, 4.96, 34.88], [1.36, 2.85, 34.52], [5.31, 2.84, 34.38], [2.2, 8.43, 33.9], [4.46, 8.42, 33.76], [5.17, 6.31, 33.4], [1.31, 6.4, 33.09], [2.1, 2.26, 32.44], [4.43, 1.97, 32.35], [5.07, 9.66, 31.96], [1.37, 9.84, 32.03], [4.58, 5.78, 30.93], [2.02, 5.78, 30.83], [1.31, 3.48, 30.43], [5.15, 3.3, 30.53], [4.44, 8.95, 29.75], [2.1, 9.46, 29.68], [1.43, 7.38, 29.29], [5.43, 6.96, 28.8], [2.18, 2.76, 28.28], [4.48, 2.4, 28.54], [5.28, 0.43, 28.02], [1.31, 1.14, 26.74], [2.45, 7.19, 27.2], [4.55, 6.01, 26.64], [5.24, 3.72, 26.86], [1.49, 4.86, 26.78]], "largest_force_eV_per_A": 0.074}, "notes_on_the_results": {"warnings": ["Alone, the slab of Cu₂MgSiSe₄ has rearranged, moving an atom of Mg by 1.3 Å. Its bare levels are that slab's, and the work is measured against it."]}, "run_times": ["structure search with the learned potential PET-MAD and D3 (192 atoms): 439 s on 16 vCPUs (AMD EPYC).", "r²SCAN+rVV10 potentials and edges of a bulk crystal in our DFT code, 2 runs (4 to 16 atoms): 4 to 14 s each on 16 vCPUs (AMD EPYC).", "HSE06 band edges of a bulk crystal in our DFT code, 2 runs (4 to 16 atoms): 8 to 12 s each on 16 vCPUs (Intel Xeon).", "r²SCAN+rVV10 relaxation of a slab in our DFT code, 3 runs (80 to 192 atoms): 91 to 1,318 s each on 16 vCPUs (Intel Xeon).", "r²SCAN+rVV10 single point of a slab in our DFT code, 3 runs (80 to 192 atoms): 65 to 269 s each on 16 vCPUs (AMD EPYC, Intel Xeon)."]}